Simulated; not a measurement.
{"formula": "RbK3P2O7", "space_group": "C222_1", "property": "Bader charges", "method": {"name": "r²SCAN, with Bader's analysis of the density", "program": "our DFT code", "known_error": "In our tests on over 100 crystals, our DFT code's and VASP's mean charges of an element differed by 0.01 e in the median, and by about 0.3 e at most, in perchlorates, where our DFT code's match a calculation with all the electrons."}, "notes": ["A Bader charge is not an oxidation state: in a salt it's usually smaller, and in an alloy it also counts how the atoms share the space.", "Our own script averages the atoms' charges, and gives any maximum of the density on a bond between two like atoms of a non-metal or metalloid to those atoms.", "The remaining notes are on the crystal's structure and ground state.", "The gap in r²SCAN is typically 20 to 30% too narrow, by our tests."], "values": {"mean_charges_e": {"Rb": 0.88, "K": 0.87, "P": 3.84, "O": -1.6}, "mean_basin_volumes_Å3": {"Rb": 25.2, "K": 19.9, "P": 3.0, "O": 17.9}}, "structure": {"cell": {"a": 6.026, "b": 10.297, "c": 14.41}, "sites": [["Rb", "4b", 0, 0.0449, 0.25], ["K", "4a", 0.0143, 0, 0], ["K", "8c", 0.0007, 0.3528, 0.0827], ["P", "8c", 0.0126, 0.3165, 0.8573], ["O", "4b", 0, 0.6299, 0.25], ["O", "8c", 0.0709, 0.1735, 0.8567], ["O", "8c", 0.1929, 0.3998, 0.9017], ["O", "8c", 0.2146, 0.3464, 0.6012]], "relaxed_in": "r²SCAN", "starting_structure": "a guess, made by putting other elements into another crystal's structure, and relaxing or resizing it with learned potentials"}, "ground_state": {"method": "r²SCAN", "program": "our DFT code", "energy_above_hull_meV_per_atom": 0, "magnetic_order": "none"}, "notes_on_the_results": {"notes": ["The basins leave out 3% of the cell, where the density is under 0.001 electrons per bohr³."]}, "run_times": {"this_property": ["Our DFT code, r²SCAN single point with Bader charges (26 atoms, 96 k-points): 11 s on 16 vCPUs (AMD EPYC)."]}}